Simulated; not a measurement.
{"formula": "Fr2Ag2ZrSe4", "space_group": "C222", "property": "orbital make-up of the electronic states", "method": {"name": "r²SCAN+rVV10, with Löwdin's projections of the states", "program": "our DFT code", "known_error": "In our tests on 61 crystals, our DFT code and VASP agreed within 0.05 eV on a centre and 1 point on a share nine times in ten, but another choice of orbitals often changes a share by 10 to 60% of itself, and typically moves a centre by 0.1 eV, or by 0.3 for an early metal's d and 0.7 for a metal's p."}, "notes": ["Our DFT code projects the states on free atoms' orbitals, made orthogonal by Löwdin's method, and our own script averages over energy, so counts and shares are approximate.", "A shell's centre is the mean energy of the middle 80% of its filled states, over all its element's atoms, and its marks are the means around their 10% and 90% points. Its count includes its share of the bonds, so a formally empty shell has one too.", "Energies are from the valence-band top, and states are counted down to −12 eV, or −17 for Zr 4d and Se 4p. A shell may have gaps between its marks, so its centre is a mean and needn't be a level. Weight in a distant band can pull a mark far out, and the centre too.", "The shares of the highest filled and the lowest empty state are means over any states that are degenerate with them. Those within 0.3 eV can differ, since a flatter band nearby can outweigh that state.", "These states are calculated without spin–orbit coupling, which would split Se 4p.", "The remaining notes are on the crystal's structure and ground state.", "Nearly all the compounds of Fr from which the hull is built are copies of like elements' compounds, so a missing competing phase is likelier than usual.", "r²SCAN+rVV10 puts Cu's and Ag's filled d levels too high, so such a compound's gap is typically 0.6 to 1.1 eV too narrow, and can close."], "caution": "Some of these results are doubtful; see the notes after them.", "structure": {"cell": {"a": 6.303, "b": 14.521, "c": 6.296}, "sites": [["Fr", "4k", 0.25, 0.25, 0.2694], ["Ag", "2a", 0, 0, 0], ["Ag", "2c", 0.5, 0, 0.5], ["Zr", "2b", 0, 0.5, 0], ["Se", "8l", 0.2335, 0.3976, 0.7683]], "relaxed_in": "r²SCAN+rVV10", "starting_structure": "a guess, made by putting other elements into another crystal's structure, with its cell estimated from like compounds, by learned potentials and a fit to DFT's volumes"}, "values": {"filled_shells": {"Ag 4d": {"electrons_per_atom": 9.8, "centre_eV": -3.4, "lower_mark_eV": -4.2, "upper_mark_eV": -1.5}, "Zr 4d": {"electrons_per_atom": 2.9, "centre_eV": null, "lower_mark_eV": null, "upper_mark_eV": -1.1}, "Se 4p": {"electrons_per_atom": 4.8, "centre_eV": -1.96, "lower_mark_eV": -4.0, "upper_mark_eV": -0.4}}, "shares_within_0.3_eV_of_the_valence_band_top_percent": {"Se 4p": 77, "Ag 4d": 18, "Zr 4d": 1, "the rest": 4}, "shares_within_0.3_eV_of_the_conduction_band_bottom_percent": {"Zr 4d": 34, "Se 4p": 11, "Ag 4d": 1, "the rest": 54}, "shares_of_the_highest_filled_state_percent": {"Se 4p": 76, "Ag 4d": 22, "the rest": 2}, "shares_of_the_lowest_empty_state_percent": {"Se 4p": 7, "Zr 4d": 1, "the rest": 92}}, "ground_state": {"method": "r²SCAN+rVV10", "program": "our DFT code", "energy_above_hull_meV_per_atom": 0, "magnetic_order": "none"}, "notes_on_the_results": {"notes": ["Part of Zr 4d lies far down, among the s bands, which pull its lower mark down to −7.8 eV, and can pull its centre too, which comes out at −2.24 eV, so neither is given as a value.", "The rest of the states lies in shells that aren't named, such as most elements' outer s, or in no orbital, as between the atoms. At the conduction-band bottom it is so large that the named shells are a poor description. Most metals' empty p shells aren't projected on, so their neighbours' counts and shares take in part of that weight."]}, "run_times": {"this_property": ["Our DFT code, r²SCAN+rVV10 single point with density of states (9 atoms, 100 k-points, 900-point k-mesh for the density of states): 1.9 min on 16 vCPUs (Intel Xeon)."]}}